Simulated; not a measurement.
{"reaction": "Pt(acac)2 + SiH2Cl2 → Pt(SiHCl2)(acac) + Hacac", "what": "Silylation in the gas: the SiHCl2 of SiH2Cl2 takes the place of acac on Pt, and that leaves with its H.", "abbreviations": {"Hacac": "acetylacetone (enol), C5H8O2", "acac": "acetylacetonate, C5H7O2"}, "about": "One reaction of two uncharged molecules in the gas. The first is a precursor for atomic layer or chemical vapour deposition, a fragment of one or the product of its earlier exchanges, and the other a co-reactant, etchant, by-product or radical that it may meet. Such reactions run where doses overlap, and are only analogues of those on a surface. The reaction was listed by rule, so the same pair may react faster in another way, and its molecules may never have been made. Each is taken as a monomer, though some, such as BH3 and many of Al's, dimerise. Formulas show which atoms are joined, and no multiple bonds.", "method": {"program": "PySCF 2.15.1, in Gaussian basis sets with density fitting. Elements beyond Kr have scalar-relativistic core potentials, and lighter ones no relativity.", "search": "The learned potential OrbMol-v2 searched each molecule's shapes, conformers and spins. It sought the path from random guesses with the bonds half made, and by drawing the free molecules together, and followed each saddle down on both sides. Isomers of one complex are taken to interconvert freely.", "structures": "The lowest few forms of each molecule and the lowest path's saddles were relaxed in ωB97X-D3(BJ), in def2-TZVP with def2-SVP on C and H. So were that path's intermediates, and the reactants' complex and the deepest one where the potential binds them by over 34 kJ/mol, in one whole spin. That functional also gave the harmonic vibrations (by finite differences), the dipoles, the Mayer bond orders and the Hirshfeld charges, whose free atoms are spherical, spin-restricted Hartree–Fock ones.", "energies": "Single points on those structures in def2-TZVPD, with no counterpoise correction. ωB97M-V is the main method, and each molecule has the spin that is lowest in it. Open shells are unrestricted, and so is a singlet saddle, pair's complex or molecule with a partly filled d shell, where ωB97X-D3(BJ) finds that lower. Those states were tested for stability only in that functional, from which the others start. The d⁰ molecules of Cr, Ru and Os were tested too, unless a doubt says otherwise, but are taken as open shells only where all four functionals prefer that by 8 kJ/mol or more, since exact exchange favours it. Other singlet molecules are restricted and untested. r²SCAN has no exact exchange, and usually puts barriers too low. Spin–orbit coupling is left out, but for the levels of free O, OH and halogen atoms, which are from separate first-order PBE0 runs in our DFT code.", "thermal_terms": "Ideal gases at 1 bar, of rigid rotors with unscaled harmonic vibrations, each in one conformer. The entropy of modes under about 100 cm⁻¹ is damped by Grimme's formula. All the methods share these terms.", "rates": "Transition-state theory from the free reactants over each saddle, with Eckart's tunnelling. That is in series with their meeting, as hard spheres 5 Å across, and with the products' parting, by detailed balance with such a meeting (or for a single product, with its falling apart at kT/h). They're forward rates, in the limit of high pressure, with any complex in a steady state. An error of 10 kJ/mol changes one eightfold at 300 °C. The shared entropies' error can be tenfold too, and isn't in the spread."}, "known_errors": ["Against measurements on small molecules, ωB97M-V missed three of our five marks. Its reaction enthalpies are off by 7 kJ/mol on average (8%) in 27 cases with no transition metal, which passed, and by 20 (24%) in 14 with one, which missed. Its 16 rates of abstraction are off threefold on average, which passed. Its 12 other rates are off twentyfold, and their changes between like cases by 106%, which missed. The worst are its only two of transition metals: Ti(NMe2)4 with NH3 is ten million times too slow, for no known reason, and Fe(CO)4 with H2, which changes spin, 20,000 times too fast. Its 20 activation energies are off by 7 kJ/mol (42%), which missed. In that order CCSD(T), which lacks that Ti case, is off by 6%, 16%, elevenfold, eightfold and 21%. Four more cases have no calculated rate. Nearly all the rates are of silanes and germanes, and none is of Mo, W, Ru, Rh or Ir, nor of an exchange between centres, a silylation, an addition to an oxo or a transfer of O.", "In 47 random cases with a rate, most of them small, a separate search from other random starts gave one over ten times higher in 1 (2%), by 300,000 times, and over ten times lower in 2.", "DFT refines only the potential's lowest saddle for a stage, unless that fails. "], "molecules": {"Pt(acac)2": {"spin": "singlet", "reacting_bonds": ["Pt–O 1.99 Å, order 0.60; summed over that group's 2 donor atoms, 1.21"], "charges_e": ["Pt +0.34"], "dipole_D": 0.0, "symmetry_number": 4}, "SiH2Cl2": {"spin": "singlet", "reacting_bonds": ["H–Si 1.47 Å, order 0.94"], "dipole_D": 1.23, "symmetry_number": 2}, "Pt(SiHCl2)(acac)": {"spin": "singlet", "reacting_bonds": ["Pt–Si 2.19 Å, order 1.23"], "charges_e": ["Pt +0.20"], "dipole_D": 2.97, "symmetry_number": 1}, "Hacac": {"spin": "singlet", "reacting_bonds": ["H–O 1.01 Å, order 0.86"], "dipole_D": 3.23, "symmetry_number": 1}}, "reaction_enthalpy_at_298_K_kJ_mol": {"ωB97M-V": 45.5, "PBE0-D3(BJ)": 36.2, "r²SCAN-D4": 47.6, "range": "11.4 kJ/mol, 26% of their mean size", "signs": "agree"}, "of_which_zero_point_kJ_mol": 2.3, "reaction_entropy_at_298_K_J_mol_K": 42.6, "ωB97M-V_reaction_free_energy_at_1_bar_kJ_mol": {"100 °C": 29.7, "200 °C": 25.4, "300 °C": 21.2, "400 °C": 17.0}, "paths": [{"whole_spin": "singlet", "tries": 312, "path": "The lowest found. A lower one may exist.", "stages": [{"saddle_between": "the reactants' complex and an intermediate that of the reacting bonds has only the old Pt–O and the new Pt–Si, by descents in DFT", "imaginary_mode_cm-1": "228i", "enthalpy_over_the_free_reactants_at_298_K_kJ_mol": {"ωB97M-V": 101.7, "PW6B95-D3(BJ)": 101.5, "PBE0-D3(BJ)": 94.2, "r²SCAN-D4": 89.4, "range": "12.3 kJ/mol, 13% of their mean size", "signs": "agree"}, "of_which_zero_point_kJ_mol": -2.5, "entropy_at_298_K_J_mol_K": -149.4, "parting": ["Pt–O 1.99 Å, order 0.60; summed over that group's 2 donor atoms, 0.85", "H–Si 1.57 Å, order 0.75"], "forming": ["Pt–Si 2.52 Å, order 0.46", "H–O 2.43 Å, order 0.00"], "other_bonds_between_the_two": ["Pt–H 1.87 Å, order 0.23"], "charge_on_the_first_reactants_atoms_e": 0.12, "structure_Å": "Pt 0.00 0.00 0.00; C 0.81 -0.57 4.45; H 0.96 -1.54 4.95; H 1.67 0.07 4.70; H -0.10 -0.09 4.80; C 0.76 -0.73 2.94; O -0.01 0.04 2.32; C 1.60 -1.73 2.36; H 2.21 -2.30 3.07; C 1.68 -2.15 1.04; C 2.54 -3.34 0.69; H 3.26 -3.05 -0.09; H 3.07 -3.74 1.56; H 1.90 -4.13 0.26; O 1.08 -1.67 0.00; C -2.63 3.26 -0.70; H -2.96 3.39 0.34; H -3.47 3.41 -1.38; H -1.86 4.02 -0.89; C -2.00 1.90 -0.85; O -1.10 1.65 0.02; C -2.42 1.05 -1.89; H -3.20 1.43 -2.55; C -1.94 -0.25 -2.15; C -2.54 -1.05 -3.28; H -2.93 -2.00 -2.88; H -1.74 -1.30 -3.99; H -3.34 -0.51 -3.80; O -1.03 -0.86 -1.50; Cl 1.28 2.64 -1.94; Si 2.09 1.16 -0.78; H 2.51 0.02 -1.62; H 1.43 1.03 0.63; Cl 3.88 1.92 -0.07"}, {"saddle_between": "an intermediate that of the reacting bonds has only the old Pt–O and the new Pt–Si and the products' complex, by descents on the potential, whose saddle is like this one", "imaginary_mode_cm-1": "70i", "enthalpy_over_the_free_reactants_at_298_K_kJ_mol": {"ωB97M-V": 39.7, "PW6B95-D3(BJ)": 40.2, "PBE0-D3(BJ)": 25.9, "r²SCAN-D4": 21.5, "range": "18.7 kJ/mol, 59% of their mean size", "signs": "agree"}, "of_which_zero_point_kJ_mol": -1.8, "entropy_at_298_K_J_mol_K": -155.7, "parting": ["Pt–O 1.98 Å, order 0.64; summed over that group's 2 donor atoms, 0.70", "H–Si 2.05 Å, order 0.21"], "forming": ["Pt–Si 2.26 Å, order 0.98", "H–O 1.88 Å, order 0.05"], "other_bonds_between_the_two": ["Pt–H 1.55 Å, order 0.69"], "charge_on_the_first_reactants_atoms_e": 0.04, "structure_Å": "Pt 0.00 0.00 0.00; C 0.40 -0.40 4.31; H 1.07 -0.99 4.94; H 0.53 0.68 4.52; H -0.65 -0.65 4.55; C 0.63 -0.63 2.84; O -0.13 0.04 2.07; C 1.62 -1.54 2.42; H 2.20 -2.03 3.21; C 1.90 -1.92 1.11; C 2.97 -2.95 0.83; H 3.75 -2.48 0.21; H 3.41 -3.35 1.75; H 2.53 -3.77 0.24; O 1.33 -1.49 0.04; C -2.26 3.51 -0.53; H -2.73 3.55 0.47; H -2.90 4.03 -1.25; H -1.29 4.04 -0.45; C -2.00 2.07 -0.89; O -1.31 1.48 0.05; C -2.50 1.58 -2.08; H -3.04 2.32 -2.67; C -2.58 0.23 -2.61; C -3.42 0.08 -3.86; H -3.42 -0.96 -4.20; H -3.03 0.73 -4.66; H -4.46 0.41 -3.67; O -2.06 -0.78 -2.13; Cl 2.87 1.69 -0.62; Si 1.24 0.96 -1.63; H 0.56 2.09 -2.29; H -0.36 -0.33 -1.47; Cl 1.95 -0.30 -3.07"}], "lowest_complexes_found": [{"what": "an intermediate that of the reacting bonds has only the old Pt–O and the new Pt–Si", "enthalpy_over_the_free_reactants_at_298_K_kJ_mol": {"ωB97M-V": -54.1, "PW6B95-D3(BJ)": -46.6, "PBE0-D3(BJ)": -62.2, "r²SCAN-D4": -78.2, "range": "31.6 kJ/mol, 52% of their mean size", "signs": "agree"}, "entropy_at_298_K_J_mol_K": -160.3, "parting": ["Pt–O 1.99 Å, order 0.60; summed over that group's 2 donor atoms, 0.95", "H–Si 2.54 Å, order 0.09"], "forming": ["Pt–Si 2.27 Å, order 0.97", "H–O 2.48 Å, order 0.00"], "other_bonds_between_the_two": ["Pt–H 1.54 Å, order 0.87"], "charge_on_the_first_reactants_atoms_e": 0.14}, {"what": "the products' complex", "enthalpy_over_the_free_reactants_at_298_K_kJ_mol": {"ωB97M-V": -46.7, "PW6B95-D3(BJ)": -48.0, "PBE0-D3(BJ)": -58.1, "r²SCAN-D4": -54.2, "range": "11.4 kJ/mol, 22% of their mean size", "signs": "agree"}, "entropy_at_298_K_J_mol_K": -154.9, "parting": ["Pt–O 2.02 Å, order 0.50", "H–Si 3.15 Å, order 0.00"], "forming": ["Pt–Si 2.26 Å, order 1.10", "H–O 0.99 Å, order 0.80"], "other_bonds_between_the_two": ["Pt–H 2.09 Å, order 0.25"], "charge_on_the_first_reactants_atoms_e": 0.12}]}], "rates": {"°C": [100, 200, 300, 400], "log10_rate_constant_cm3_per_molecule_and_s": {"ωB97M-V": [-28.6, -25.5, -23.5, -22.1], "PBE0-D3(BJ)": [-27.5, -24.7, -22.9, -21.5], "r²SCAN-D4": [-26.9, -24.2, -22.4, -21.2], "range": [1.7, 1.3, 1.1, 0.9]}, "ωB97M-V_log10_chance_per_collision": [-19.0, -16.0, -14.0, -12.6], "ωB97M-V_limited_at_300_°C_by": "a saddle", "ωB97M-V_tunnelling_factor_at_the_highest_saddle": [1.0, 1.0, 1.0, 1.0]}, "doubts": ["Some of these results are doubtful; see the notes after them."], "notes_on_the_results": {"doubts": ["Pt(SiHCl2)(acac) didn't converge in PW6B95-D3(BJ).", "In the product an atom bridges the metal and a Si (Si–Cl 2.20 Å, order 0.80), which its formula doesn't show."]}, "run_times": ["search over shapes, conformers and spins, with the learned potential OrbMol-v2 (29 atoms): 145 s on 16 vCPUs (AMD EPYC).", "ωB97X-D3(BJ) relaxations and vibrations, and single points in four functionals, in PySCF, 2 runs (19 to 29 atoms): 3,255 to 3,702 s each on 16 vCPUs (AMD EPYC).", "search over shapes, conformers and spins, with the learned potential OrbMol-v2, 3 runs (5 to 19 atoms): 13 to 99 s each on 4 vCPUs (AMD EPYC, Intel Xeon).", "ωB97X-D3(BJ) relaxations and vibrations, and single points in four functionals, in PySCF (5 atoms): 66 s on 4 vCPUs (AMD EPYC).", "ωB97X-D3(BJ) relaxations and vibrations, and single points in four functionals, in PySCF (15 atoms): 399 s on 8 vCPUs (AMD EPYC).", "search for a reaction's path, with the learned potential OrbMol-v2, 2 runs (34 atoms): 2,667 to 5,105 s each on 16 vCPUs (AMD EPYC).", "ωB97X-D3(BJ) saddle search and vibrations, and single points in four functionals, in PySCF, 2 runs (34 atoms): 9,083 to 17,382 s each on 32 vCPUs (AMD EPYC).", "ωB97X-D3(BJ) relaxation of a complex, its vibrations, and single points in four functionals, in PySCF, 2 runs (34 atoms): 7,679 to 15,239 s each on 32 vCPUs (AMD EPYC)."]}